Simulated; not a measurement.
{"material": "amorphous Si₃₇Sr₃₅Al₁₉Ti₉ oxide", "family": "silicate, aluminate and oxynitride glasses", "design": {"Al": 19, "Mg": 0, "Sr": 35, "La": 0, "Y": 0, "Sc": 0, "Ta": 0, "Ti": 9, "nitrogen": 0}, "nominal_atomic_percent": {"Si": 14.48, "Sr": 13.7, "Al": 7.44, "Ti": 3.52, "O": 60.86}, "method": "One small cell of this glass, which a learned potential quenched from the melt. r²SCAN in the DFT code relaxed the atoms without spin, in a cell whose volume the potential had set, and HSE06 was run on the result. A gap lies between a cell's highest filled and lowest empty levels at Γ, so tail and defect states count. The formation energy is from the elements' crystals and O₂ and N₂ molecules, with no correction. The quench is many orders of magnitude faster than any real melt's, and the glass has no hydrogen or pores, so a deposited film may be denser or lighter. This composition may crystallise or unmix when it is really melted.", "check_against_measurements": "None of these values has been checked against measurements.", "atoms_in_the_cell": {"Al": 6, "O": 50, "Si": 12, "Sr": 11, "Ti": 3}, "shows_crystalline_order": false, "formation_energy_ev_per_atom": -3.144, "r2scan_gap_ev": 3.567, "hse06_gap_ev": 4.969, "relaxation": {"converged": true, "steps": 7, "energy_change_ev": -0.136, "largest_force_left_ev_per_angstrom": 0.042}, "structure_from_the_learned_potential": {"cubic_cell_side_angstrom": 10.622, "positions_angstrom": {"Al": [[3.827, 9.629, 1.657], [2.624, 6.016, 9.957], [8.265, 10.116, 2.972], [0.502, 6.899, 7.634], [4.829, 3.531, 4.299], [8.908, 7.803, 5.238]], "O": [[3.075, 3.495, 4.691], [5.359, 1.97, 4.971], [2.769, 9.887, 7.815], [8.77, 3.515, 4.06], [5.474, 7.615, 4.391], [4.1, 2.143, 8.223], [3.089, 6.204, 1.025], [10.339, 3.148, 7.218], [5.318, 9.036, 0.846], [8.138, 8.346, 6.783], [6.226, 0.948, 1.285], [7.871, 6.43, 4.838], [1.468, 5.899, 6.469], [0.833, 0.708, 7.108], [2.291, 6.427, 3.769], [2.14, 4.287, 9.918], [2.759, 8.427, 2.24], [9.873, 3.849, 0.658], [0.633, 10.07, 1.402], [6.744, 2.738, 7.647], [3.061, 10.461, 0.271], [4.242, 6.485, 9.146], [9.278, 1.246, 5.721], [6.827, 6.156, 2.517], [1.279, 6.812, 9.199], [4.066, 0.248, 2.877], [5.74, 4.949, 4.704], [1.923, 3.482, 2.146], [1.322, 1.741, 0.038], [9.054, 1.011, 8.301], [5.265, 9.51, 6.422], [6.636, 6.26, 7.73], [0.989, 1.952, 4.131], [0.584, 6.879, 1.812], [0.709, 4.536, 4.279], [9.09, 9.028, 4.031], [7.922, 7.579, 9.527], [6.653, 10.483, 9.645], [3.158, 8.985, 5.015], [5.669, 3.674, 9.837], [4.677, 4.535, 7.447], [9.393, 6.311, 7.638], [10.488, 7.011, 4.816], [7.914, 9.511, 1.328], [4.314, 7.104, 6.651], [0.756, 10.024, 9.484], [9.264, 0.923, 2.761], [6.878, 0.069, 3.856], [0.438, 8.629, 7.238], [5.073, 2.972, 2.638]], "Si": [[4.523, 8.343, 5.542], [2.166, 6.922, 2.171], [5.332, 3.203, 8.292], [6.579, 10.112, 0.586], [10.029, 1.576, 7.182], [8.038, 7.215, 7.974], [4.984, 6.111, 7.704], [1.749, 3.349, 3.764], [6.407, 6.303, 4.066], [1.147, 6.022, 4.873], [1.195, 9.897, 7.894], [1.43, 0.113, 0.201]], "Sr": [[3.486, 0.629, 5.915], [4.663, 9.264, 8.85], [9.273, 5.451, 2.704], [6.014, 6.364, 0.357], [7.841, 2.167, 9.975], [1.002, 9.386, 3.749], [8.154, 4.317, 6.337], [7.168, 0.312, 6.597], [4.033, 2.336, 0.483], [2.111, 3.627, 7.458], [10.002, 8.297, 0.116]], "Ti": [[5.59, 1.197, 3.196], [0.961, 3.483, 0.515], [9.684, 2.018, 4.085]]}}, "structure_relaxed_by_dft": {"cubic_cell_side_angstrom": 10.622, "positions_angstrom": {"Al": [[3.827, 9.641, 1.66], [2.626, 6.013, 9.947], [8.229, 10.104, 2.976], [0.514, 6.927, 7.661], [4.828, 3.537, 4.26], [8.896, 7.796, 5.24]], "O": [[3.075, 3.503, 4.678], [5.338, 1.971, 4.936], [2.769, 9.846, 7.806], [8.779, 3.489, 4.024], [5.503, 7.626, 4.399], [4.112, 2.133, 8.145], [3.086, 6.198, 1.024], [10.383, 3.132, 7.19], [5.297, 9.027, 0.827], [8.134, 8.323, 6.794], [6.184, 0.929, 1.272], [7.884, 6.401, 4.833], [1.501, 5.958, 6.484], [0.849, 0.701, 7.107], [2.281, 6.455, 3.761], [2.142, 4.296, 9.885], [2.741, 8.435, 2.203], [9.93, 3.91, 0.671], [0.63, 10.079, 1.421], [6.766, 2.726, 7.636], [3.056, 10.503, 0.288], [4.254, 6.458, 9.148], [9.282, 1.225, 5.725], [6.836, 6.166, 2.514], [1.292, 6.856, 9.225], [4.037, 0.241, 2.906], [5.729, 4.959, 4.682], [1.894, 3.585, 2.171], [1.284, 1.753, 0.064], [9.078, 1.004, 8.299], [5.263, 9.501, 6.417], [6.643, 6.249, 7.747], [0.966, 1.997, 4.088], [0.575, 6.889, 1.803], [0.706, 4.575, 4.348], [9.078, 9.01, 4.015], [7.925, 7.559, 9.543], [6.649, 10.443, 9.626], [3.147, 8.945, 5.017], [5.667, 3.641, 9.809], [4.689, 4.518, 7.435], [9.411, 6.298, 7.661], [10.496, 7.041, 4.831], [7.888, 9.506, 1.322], [4.329, 7.095, 6.658], [0.773, 10.056, 9.5], [9.217, 0.921, 2.759], [6.846, 0.057, 3.853], [0.391, 8.651, 7.297], [5.082, 2.971, 2.613]], "Si": [[4.525, 8.329, 5.544], [2.153, 6.931, 2.157], [5.345, 3.181, 8.263], [6.556, 10.104, 0.572], [10.045, 1.564, 7.176], [8.049, 7.195, 7.989], [4.997, 6.086, 7.698], [1.729, 3.398, 3.784], [6.415, 6.302, 4.068], [1.16, 6.067, 4.894], [1.204, 9.904, 7.914], [1.425, 0.126, 0.229]], "Sr": [[3.505, 0.608, 5.941], [4.644, 9.206, 8.853], [9.288, 5.444, 2.722], [5.974, 6.382, 0.384], [7.846, 2.124, 9.972], [1.003, 9.388, 3.75], [8.204, 4.274, 6.317], [7.196, 0.265, 6.64], [4.053, 2.367, 0.486], [2.132, 3.634, 7.42], [10.002, 8.343, 0.119]], "Ti": [[5.566, 1.182, 3.201], [0.979, 3.499, 0.531], [9.668, 1.987, 4.08]]}}, "run_times": ["a learned potential's quench at 7 K/ps in LAMMPS, 4 melts to a run, 4 runs (401 atoms): 2,803 to 3,144 s each on 4 vCPUs (AMD EPYC, Intel Xeon).", "a learned potential's quench of 6 small cells in LAMMPS (82 atoms): 303 s on 4 vCPUs (AMD EPYC).", "r²SCAN relaxation, 6 runs (79 to 82 atoms): 33 to 73 s each on 16 vCPUs (AMD EPYC, Intel Xeon).", "r²SCAN single point, 6 runs (79 to 82 atoms): 6 to 11 s each on 16 vCPUs (AMD EPYC).", "HSE06 single point, 6 runs (79 to 82 atoms): 14 to 29 s each on 16 vCPUs (AMD EPYC, Intel Xeon)."]}